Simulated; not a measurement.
{"formula": "YIrZn", "space_group": "Pnma", "property": "plasma frequency and Fermi velocity", "method": {"name": "r²SCAN", "program": "The DFT code and BoltzTraP2 26.3.1", "known_error": "In our tests on 28 metals, its plasma frequencies missed the measured ones by 13% in the median and were mostly too high, most of all in the magnets Fe and FeSn, at 1.7 and 2.6 times the measured."}, "notes": ["BoltzTraP2 interpolated the bands from 1078 irreducible k-points. The sums over the Fermi surface are at 300 K, without spin–orbit coupling. The plasma frequency is Drude's, unscreened. All electrons are taken to have one mean free path λ, which isn't calculated. Correlations that make electrons heavier are left out."], "structure": {"cell": {"a": 6.904, "b": 4.115, "c": 7.949}, "sites": [["Y", "4c", 0.0285, 0.25, 0.1853], ["Ir", "4c", 0.2648, 0.25, 0.8827], ["Zn", "4c", 0.1465, 0.25, 0.5679]], "relaxed_in": "r²SCAN", "starting_structure": "a guess, made by putting other elements into another crystal's structure, and relaxing or resizing it with learned potentials"}, "values": {"plasma_frequency_eV": 3.87, "rms_fermi_velocity_1e5_m_per_s": 4.75, "resistivity_times_mean_free_path_1e-16_ohm_m2": 17.5, "lowest_plasma_frequency_eV": 3.29, "highest_plasma_frequency_eV": 4.53, "resistivity_times_mean_free_path_along_best_axis_1e-16_ohm_m2": 12.3, "resistivity_times_mean_free_path_along_worst_axis_1e-16_ohm_m2": 24.4}, "ground_state": {"method": "r²SCAN", "program": "dft", "energy_above_hull_meV_per_atom": 0, "magnetic_order": "none"}, "notes_on_the_results": {"notes": ["The plasma frequency is 4.53 eV along b, 3.68 along a and 3.29 along c, with a root mean square of 3.87. On their own k-mesh, these sums have 0.48 states per eV and atom at the Fermi level.", "The resistivity times λ is 12.3 × 10⁻¹⁶ Ω m² along b, 20.1 along a and 24.4 along c, with a harmonic mean of 17.5."]}, "run_times": {"this_property": ["r²SCAN single point with band energies, 7 runs (12 atoms, 224 k-points): from 9 s (bands at 69 k-points) to 50 s (bands at 1,078 k-points) on 16 vCPUs (AMD EPYC), summing to 2.2 min.", "BoltzTraP2, band interpolation and Boltzmann transport, 4 runs (12 atoms, 6 bands): from 4 s (69 irreducible k-points) to 10 s (1,078 irreducible k-points) on 4 vCPUs (AMD EPYC), summing to 24 s.", "Together these used 38 vCPU-minutes."]}}